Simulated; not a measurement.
{"material": "Fd-3m LiGa(100) on Pn-3m SiC₂N₄(100)", "family": "metals on semiconductors and insulators", "design": {"substrate": "SiC2N4", "film": "LiGa", "fit": 1}, "method": "One abrupt interface between two stoichiometric slabs in vacuum, at 0 K, with the film strained to the substrate. Indices are on the axes of each space group's standard setting. Each crystal was relaxed beforehand in r²SCAN+rVV10 in VASP. The learned potential PET-MAD ranked its faces and endings, and with D3 chose the arrangement, and but for magnetic metals and some other magnets set the film's thinning and inner displacements and each slab's far face, which DFT holds as they are. r²SCAN+rVV10 in our DFT code (PAW, 480 eV, dipole correction) relaxed up to 6 Å on each side of the interface, and the same atoms of each slab alone, for up to three pairs of endings. The values are those of the pair with the highest work of separation less the cost of its two cuts, which is the potential's less what the bare slabs gain in DFT. That pair's bare substrate is then looked up in a table, made once beforehand, of the slabs that this library's calculations relaxed for the same cut of that face. The lowest in the same cell and on the same k-mesh is taken, unless one on another mesh, or in a smaller cell that tiles this one, is clearly lower. Any with more paired anions is passed over. The table's slab is run as it stands, in this cell and on this k-mesh, and here it's 0.49 J/m² lower than the search's own. So the work of separation, the substrate's bare levels and the dipole are that slab's. The bare film is the search's own, and may not be its lowest. The field that carries the joined cell's band edges to the interface is still fitted with the search's own slab. Band edges are those of the unstrained bulk crystals in HSE06, plus any spin–orbit shift, lined up by the atoms' potentials in each slab's middle, and followed to the interface along any field there.", "check_against_measurements": {"summary": "The barriers were compared with published measurements on 249 pairs, whatever face was measured and with a pair's two barriers related by its measured gap, and were 0.45 eV off for electrons and 0.53 for holes (root mean square), with the largest misses on wide gaps. Their differences between two substrates under one metal beat predicting none, though for electrons only narrowly without the gaps of over 5 eV, but those between two metals on one substrate didn't: they were 0.44 eV off against 0.38, though 70% of those measured at 0.2 eV or more had the right sign. The works were compared with those of 62 pairs, mostly from liquid drops on ceramics or glass and then raised by 28% (the median by which the solid metals' calculated surface energies exceed their liquids' measured surface tensions), and were 0.76 J/m² too high on average, most of all on nitrides, SiC and diamond, and their differences were worse than predicting none (1.04 against 0.54 J/m²). The dipole is unchecked. Where two metals' barriers were calculated to differ by 0.65 eV or more, the measured difference was typically a third of that, so a ranking of metals is the calculation's, and may not hold in real contacts. The 25 electron barriers that were calculated at 0.6 eV or less, with 1.5 eV or more for holes, were 0.5 eV too low on average. About a fifth of the library was added after this comparison: most of its magnets, ordered alloys and semimetals, every crystal of over 24 atoms, and those with Pr, Nd or a noble gas. Eleven electron barriers with those metals, seven of them Cr's, were then 0.77 eV off, or 0.43 without Cr on BN, which was 2.2 eV too low. Three more were stopped unfinished.", "properties": {"electron barrier": {"bar": "missed, with an error in a change of substrate of 0.63 eV, against a bar of 0.40 and 1.31 for predicting no change", "least_change_taken_as_resolved": "0.65 eV"}, "hole barrier": {"bar": "missed, with an error in a change of substrate of 0.80 eV, against a bar of 0.40 and 1.71 for predicting no change", "least_change_taken_as_resolved": "0.8 eV"}}, "failed": {"a barrier's change between two metals on one substrate": "an error of 0.44 eV, against a bar of 0.40 and 0.38 for predicting no change", "work of separation": "an error in a change of 1.04 J/m², against a bar of 0.45 and 0.54 for predicting no change"}}, "known_limit": "Against measurements of liquid metals on crystals with a gap, this method's works of separation did worse than predicting no change. They are those of ideal, clean faces, and can be many times the measured ones, above all on diamond, SiC and nitrides.", "warnings": ["Nothing tests how far the two crystals would react in time, or whether this interface could be grown. Other faces, endings or oxygen contents can give very different values."], "caution": "Some of these results are doubtful; see the notes after them.", "substrate": {"formula": "SiC2N4", "space_group": "Pn-3m", "lattice_lengths_A": [6.639, 6.639, 6.639], "face": "(100)", "cells_in_the_ending": 1, "outer_planes_before_relaxing": "N, C at 0.7 Å, N at 1.4 Å, Si at 2.4 Å (the cut goes through a plane of N₂, and leaves it partly filled, with N)", "on_the_relaxed_bare_face": "each element's outermost atom lies at a depth of 0.0 Å for N, 0.0 Å for C and 0.8 Å for Si", "hse06_gap_eV": 5.56, "r2scan_rvv10_gap_without_spin_orbit_coupling_eV": 4.79, "spin_orbit_coupling_included": false, "bare_ionisation_energy_eV": 7.44, "bare_electron_affinity_eV": 1.87}, "film": {"formula": "LiGa", "space_group": "Fd-3m", "lattice_lengths_A": [6.139, 6.139, 6.139], "face": "(100)", "cells_in_the_ending": 1, "outer_planes_before_relaxing": "LiGa, LiGa at 1.5 Å", "on_the_relaxed_bare_face": "each element's outermost atom lies at a depth of 0.0 Å for Li and 0.5 Å for Ga", "note": "The lattice lengths are the unstrained crystal's, and the bare levels the strained film's.", "bare_work_function_eV": 3.71}, "fit": "5 cells of LiGa(100) on 2 of SiC₂N₄(100), with [031] along [011], in 88.2 Å² and 164 atoms; the film is strained by −3.3% and −3.3% in the plane and +3.3% along its normal", "values": {"electron_barrier_eV": 1.77, "hole_barrier_eV": 3.79, "work_of_separation_J_per_m2": 0.71, "shortest_distance_across_A": 1.97, "interface_dipole_eV": 0.07}, "standard_errors": {}, "definitions": {"electron_barrier_eV": "The substrate's conduction edge less the Fermi level.", "hole_barrier_eV": "The Fermi level less the substrate's valence edge.", "work_of_separation_J_per_m2": "The energy to part the interface into two relaxed slabs, with the film still strained.", "shortest_distance_across_A": "The shortest distance between an atom of the substrate and one of the film.", "interface_dipole_eV": "How far joining raises the film's levels against the substrate's, from where a common vacuum level puts them."}, "search": ["the learned potential PET-MAD, with D3's dispersion, relaxed 32 placings, and has a work of separation of 1.40 J/m² for this one, against its own bare slabs", "SiC₂N₄ ends, before relaxing and in one cell of its face, in N, C at 0.7 Å, N at 1.4 Å, Si at 2.4 Å (the cut goes through a plane of N₂, and leaves it partly filled, with N)", "LiGa ends, before relaxing and in one cell of its face, in LiGa, LiGa at 1.5 Å"], "other_endings": [], "bonding": "shortest distance across 1.97 Å (Li–N, the film's atom first); contacts within 1.17 times their covalent radii and 0.7 Å of both atoms' shortest: Li–N 12.5 per nm² at 1.97–2.27 Å, Li–C 1.1 per nm² at 2.28 Å, Ga–Si 2.3 per nm² at 2.42–2.43 Å, Li–Si 1.1 per nm² at 2.73 Å", "structure": {"cell_A": [[6.639, 6.639, 0.0], [-6.639, 6.639, 0.0], [0.0, 0.0, 44.8]], "symbols": "N C N Si N N C C N N Si N N C C N N Si N N C C N N Si N N C C N N Si N N C C N N Si N C N N C N Si N N C C N N Si N N C C N N Si N N C C N N Si N N C C N N Si N N C C N N Si N C N Li Ga Li Ga Li Ga Li Ga Li Ga Li Ga Li Ga Li Ga Li Ga Li Ga Li Ga Li Ga Li Ga Li Ga Li Ga Li Ga Li Ga Li Ga Li Ga Li Ga Li Ga Li Ga Li Ga Li Ga Li Ga Li Ga Li Ga Li Ga Li Ga Li Ga Li Ga Li Ga Li Ga Li Ga Li Ga Li Ga Li Ga Li Ga Li Ga Li Ga", "substrate_atoms": 84, "positions_from_the_learned_potential_A": [[-0.39, 6.99, 6.73], [-0.68, 7.79, 7.54], [-0.92, 8.73, 8.41], [-2.16, 9.02, 9.36], [-3.49, 8.05, 9.59], [-2.28, 10.46, 10.22], [-4.54, 7.9, 10.18], [-1.53, 11.42, 10.36], [1.06, 1.09, 10.74], [5.75, 5.76, 10.54], [-6.58, 6.68, 11.62], [-0.97, 7.61, 12.55], [0.97, 5.67, 12.55], [-1.66, 8.3, 13.24], [1.66, 4.98, 13.24], [-2.35, 8.99, 13.93], [2.35, 4.29, 13.93], [3.32, 3.32, 14.9], [2.35, 2.35, 15.87], [4.29, 4.29, 15.87], [1.66, 1.66, 16.56], [4.98, 4.98, 16.56], [0.97, 0.97, 17.25], [5.67, 5.67, 17.25], [0.0, 0.0, 18.22], [-0.97, 7.61, 19.18], [0.97, 5.67, 19.18], [-1.66, 8.3, 19.88], [1.66, 4.98, 19.88], [-2.35, 8.99, 20.57], [2.35, 4.29, 20.57], [-3.39, 9.89, 21.47], [-4.36, 8.91, 22.48], [-2.38, 10.85, 22.48], [1.51, 1.61, 23.11], [4.69, 5.35, 22.53], [0.8, 0.97, 23.88], [5.17, 6.46, 22.69], [6.0, 6.7, 24.21], [1.81, 5.78, 23.82], [2.71, 5.41, 24.57], [3.61, 5.03, 25.29], [6.25, 6.99, 6.73], [-0.68, 1.15, 7.54], [-0.92, 2.09, 8.41], [-2.16, 2.38, 9.36], [3.15, 8.05, 9.59], [-2.28, 3.82, 10.22], [2.1, 7.9, 10.18], [-1.53, 4.78, 10.36], [1.06, 7.73, 10.74], [-0.89, 5.76, 10.54], [0.05, 6.68, 11.62], [5.67, 7.61, 12.55], [-5.67, 5.67, 12.55], [-1.66, 1.66, 13.24], [-4.98, 4.98, 13.24], [-2.35, 2.35, 13.93], [-4.29, 4.29, 13.93], [-3.32, 3.32, 14.9], [2.35, 8.99, 15.87], [-2.35, 4.29, 15.87], [1.66, 8.3, 16.56], [-1.66, 4.98, 16.56], [0.97, 7.61, 17.25], [-0.97, 5.67, 17.25], [0.0, 6.64, 18.22], [5.67, 7.61, 19.18], [-5.67, 5.67, 19.18], [-1.66, 1.66, 19.88], [-4.98, 4.98, 19.88], [-2.35, 2.35, 20.57], [-4.29, 4.29, 20.57], [-3.05, 3.58, 21.44], [2.92, 9.55, 22.91], [-1.93, 4.72, 22.07], [1.88, 8.9, 22.97], [-1.42, 5.48, 22.85], [0.83, 8.3, 23.1], [-0.96, 6.26, 23.69], [0.58, 6.93, 24.15], [-0.19, 11.63, 24.68], [0.96, 11.35, 25.04], [2.06, 11.08, 25.45], [0.22, 12.71, 38.07], [-3.76, 7.4, 37.6], [-4.42, 5.4, 36.02], [0.89, 1.42, 36.02], [-3.76, 7.4, 34.42], [0.23, 12.71, 34.36], [0.89, 1.42, 32.79], [-4.42, 5.41, 32.77], [0.13, 12.63, 31.13], [-3.73, 7.41, 31.24], [-4.5, 5.34, 29.53], [0.84, 1.41, 29.83], [-3.68, 7.67, 28.62], [-6.3, 6.4, 27.95], [1.08, 1.78, 25.73], [-4.05, 6.1, 26.78], [-2.43, 4.74, 38.07], [0.23, 6.07, 37.6], [-0.44, 4.08, 36.02], [-1.76, 6.73, 36.02], [0.23, 6.07, 34.42], [-2.43, 4.74, 34.36], [-1.77, 6.73, 32.79], [-0.44, 4.08, 32.77], [-2.49, 4.7, 31.2], [0.29, 6.11, 31.19], [-0.42, 4.07, 29.77], [-1.69, 6.69, 29.74], [0.06, 5.82, 28.03], [-2.36, 4.76, 28.15], [-1.61, 6.4, 25.64], [-0.61, 3.74, 26.55], [-1.11, 8.72, 38.07], [1.56, 10.05, 37.6], [0.89, 8.06, 36.02], [-0.44, 10.72, 36.02], [1.55, 10.05, 34.42], [-1.1, 8.73, 34.36], [-0.44, 10.72, 32.79], [0.89, 8.06, 32.77], [-1.14, 8.83, 31.04], [1.5, 10.05, 31.18], [0.94, 8.1, 29.37], [-0.36, 10.74, 29.34], [1.74, 10.16, 27.3], [-1.1, 8.6, 27.86], [-1.87, 10.2, 24.31], [0.75, 7.72, 26.45], [2.88, 7.39, 38.07], [-1.1, 2.09, 37.6], [4.88, 6.73, 36.02], [3.55, 9.39, 36.02], [-1.1, 2.09, 34.42], [2.88, 7.4, 34.36], [3.54, 9.39, 32.79], [4.87, 6.73, 32.77], [2.91, 7.37, 31.13], [-1.19, 2.04, 31.21], [4.72, 6.39, 29.17], [3.39, 9.42, 29.58], [-1.11, 2.1, 28.44], [2.95, 7.65, 27.69], [-3.04, 3.33, 24.83], [5.14, 7.74, 26.27], [1.55, 3.41, 38.07], [4.21, 4.74, 37.6], [-3.09, 9.39, 36.02], [2.22, 5.4, 36.02], [4.21, 4.74, 34.42], [1.55, 3.41, 34.36], [2.22, 5.41, 32.79], [-3.1, 9.39, 32.77], [1.71, 3.43, 31.11], [4.23, 4.75, 31.17], [-2.84, 10.04, 29.0], [2.24, 5.43, 29.48], [-1.5, 11.43, 26.5], [1.43, 3.2, 28.1], [2.32, 5.14, 26.78], [-3.13, 8.74, 26.36]], "relaxed_positions_A": [[-0.39, 6.99, 6.73], [-0.68, 7.79, 7.54], [-0.92, 8.73, 8.41], [-2.16, 9.02, 9.36], [-3.49, 8.05, 9.59], [-2.28, 10.46, 10.22], [-4.54, 7.9, 10.18], [-1.53, 11.42, 10.36], [1.06, 1.09, 10.74], [5.75, 5.76, 10.54], [-6.58, 6.68, 11.62], [-0.97, 7.61, 12.55], [0.97, 5.67, 12.55], [-1.66, 8.3, 13.24], [1.66, 4.98, 13.24], [-2.35, 8.99, 13.93], [2.35, 4.29, 13.93], [3.32, 3.32, 14.9], [2.35, 2.35, 15.87], [4.29, 4.29, 15.87], [1.66, 1.66, 16.56], [4.98, 4.98, 16.56], [0.97, 0.97, 17.25], [5.67, 5.67, 17.25], [0.0, 0.0, 18.22], [-0.97, 7.61, 19.18], [0.97, 5.67, 19.18], [-1.66, 8.3, 19.88], [1.66, 4.98, 19.88], [-2.35, 8.99, 20.57], [2.35, 4.29, 20.57], [-3.35, 9.93, 21.52], [-4.31, 8.95, 22.5], [-2.3, 10.89, 22.43], [1.59, 1.61, 23.14], [4.75, 5.4, 22.52], [0.89, 0.92, 23.85], [5.21, 6.5, 22.73], [6.03, 6.76, 24.27], [1.83, 5.99, 23.7], [2.7, 5.55, 24.47], [3.55, 5.1, 25.19], [6.25, 6.99, 6.73], [-0.68, 1.15, 7.54], [-0.92, 2.09, 8.41], [-2.16, 2.38, 9.36], [3.15, 8.05, 9.59], [-2.28, 3.82, 10.22], [2.1, 7.9, 10.18], [-1.53, 4.78, 10.36], [1.06, 7.73, 10.74], [-0.89, 5.76, 10.54], [0.05, 6.68, 11.62], [5.67, 7.61, 12.55], [-5.67, 5.67, 12.55], [-1.66, 1.66, 13.24], [-4.98, 4.98, 13.24], [-2.35, 2.35, 13.93], [-4.29, 4.29, 13.93], [-3.32, 3.32, 14.9], [2.35, 8.99, 15.87], [-2.35, 4.29, 15.87], [1.66, 8.3, 16.56], [-1.66, 4.98, 16.56], [0.97, 7.61, 17.25], [-0.97, 5.67, 17.25], [0.0, 6.64, 18.22], [5.67, 7.61, 19.18], [-5.67, 5.67, 19.18], [-1.66, 1.66, 19.88], [-4.98, 4.98, 19.88], [-2.35, 2.35, 20.57], [-4.29, 4.29, 20.57], [-3.04, 3.59, 21.48], [2.89, 9.58, 22.9], [-1.91, 4.74, 22.0], [1.8, 9.01, 22.98], [-1.41, 5.52, 22.78], [0.74, 8.48, 23.17], [-0.95, 6.32, 23.58], [0.55, 7.03, 24.18], [-0.2, 11.71, 24.69], [0.95, 11.39, 25.03], [2.05, 11.08, 25.43], [0.18, 12.61, 38.2], [-3.8, 7.3, 37.72], [-4.46, 5.31, 36.14], [0.85, 1.33, 36.15], [-3.8, 7.31, 34.55], [0.19, 12.62, 34.48], [0.85, 1.33, 32.92], [-4.46, 5.31, 32.89], [0.12, 12.54, 31.26], [-3.77, 7.31, 31.32], [-4.49, 5.32, 29.56], [0.8, 1.31, 29.9], [-3.65, 7.79, 28.69], [-6.32, 6.37, 27.96], [1.19, 1.75, 25.83], [-4.01, 6.1, 26.87], [-2.47, 4.65, 38.2], [0.19, 5.98, 37.72], [-0.48, 3.98, 36.14], [-1.8, 6.64, 36.15], [0.19, 5.98, 34.55], [-2.47, 4.65, 34.48], [-1.81, 6.64, 32.92], [-0.48, 3.99, 32.89], [-2.54, 4.6, 31.31], [0.26, 6.04, 31.27], [-0.48, 4.02, 29.88], [-1.74, 6.57, 29.81], [-0.0, 5.76, 28.08], [-2.4, 4.64, 28.18], [-1.56, 6.22, 25.7], [-0.57, 3.73, 26.53], [-1.14, 8.63, 38.2], [1.52, 9.96, 37.72], [0.85, 7.97, 36.14], [-0.48, 10.62, 36.15], [1.52, 9.96, 34.55], [-1.14, 8.63, 34.48], [-0.48, 10.62, 32.92], [0.85, 7.97, 32.89], [-1.21, 8.76, 31.03], [1.47, 9.96, 31.24], [0.99, 7.99, 29.38], [-0.36, 10.7, 29.42], [1.61, 10.2, 27.32], [-1.13, 8.48, 28.01], [-1.91, 10.24, 24.37], [0.71, 7.69, 26.51], [2.84, 7.3, 38.2], [-1.14, 1.99, 37.72], [4.84, 6.64, 36.14], [3.51, 9.3, 36.15], [-1.14, 1.99, 34.55], [2.84, 7.3, 34.48], [3.5, 9.3, 32.92], [4.83, 6.64, 32.89], [2.85, 7.29, 31.25], [-1.23, 1.95, 31.3], [4.72, 6.48, 29.34], [3.37, 9.33, 29.63], [-1.11, 2.1, 28.47], [2.98, 7.6, 27.59], [-3.08, 3.25, 24.95], [5.17, 7.85, 26.25], [1.51, 3.32, 38.2], [4.17, 4.65, 37.72], [-3.13, 9.3, 36.14], [2.18, 5.31, 36.15], [4.17, 4.65, 34.55], [1.51, 3.32, 34.48], [2.18, 5.31, 32.92], [-3.13, 9.3, 32.89], [1.73, 3.33, 31.15], [4.19, 4.65, 31.2], [-2.79, 10.24, 28.74], [2.19, 5.39, 29.53], [-1.56, 11.69, 26.42], [1.38, 3.19, 28.22], [2.11, 4.97, 26.6], [-2.97, 8.65, 26.28]], "largest_force_eV_per_A": 0.051}, "notes_on_the_results": {"warnings": ["SiC₂N₄'s bare levels, and so the dipole, are those of its partly filled plane, and may be far from a real surface's. So may the line-up, where the crystals hardly bond.", "The joined cell has rearranged, moving an atom of N in SiC₂N₄ by 2.5 Å and an atom of Li in LiGa by 2.6 Å, and another search could end elsewhere.", "The crystals have begun to react or mix, and the values include that. These atoms have lost at least half of their shortest bonds to their own crystal, and are bonded to the other: 2 Li of LiGa (from Ga to N).", "Alone, the slab of SiC₂N₄ has rearranged, moving an atom of N by 3.5 Å. Its bare levels are that slab's, and the work is measured against it.", "In the joined cell, through much of the slab of SiC₂N₄, some distances between neighbours have changed by about 1.0 Å beyond any strain, so it may no longer have the structure that is named.", "The method joins the film to the table's slab again only where under 0.5 J/m² of work is left, so this joined cell is the search's own, and may not be the lowest. A lower one would have a higher work, and could have another line-up and dipole.", "The comparison with measurements had each search's own bare slabs and joined cell, so it doesn't test a work that is found this way."]}, "run_times": ["structure search with the learned potential PET-MAD and D3 (164 atoms): 675 s on 16 vCPUs (AMD EPYC).", "r²SCAN+rVV10 potentials and edges of a bulk crystal in our DFT code (14 atoms): 5 s on 16 vCPUs (AMD EPYC).", "HSE06 band edges of a bulk crystal in our DFT code (14 atoms): 7 s on 16 vCPUs (AMD EPYC).", "r²SCAN+rVV10 relaxation of a slab in our DFT code, 3 runs (80 to 164 atoms): 132 to 499 s each on 16 vCPUs (Intel Xeon).", "r²SCAN+rVV10 single point of a slab in our DFT code, 3 runs (80 to 164 atoms): 76 to 331 s each on 16 vCPUs (Intel Xeon).", "r²SCAN+rVV10 single point of the table's slab in our DFT code (84 atoms): 63 s on 16 vCPUs (Intel Xeon).", "HSE06 band edges of SiC₂N₄, at listed points and over the zone, in our DFT code (14 atoms): 13 s on 16 vCPUs (AMD EPYC)."]}